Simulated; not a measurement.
{"film": "amorphous In–Zn oxide (In:Zn = 5:1)", "defect": "one H in an oxygen vacancy", "series": "Single H atoms in oxygen vacancies in amorphous In–Zn oxide (In:Zn = 5:1), from site to site", "method": "Plane-wave PAW DFT in our DFT code, at the one k-point (¼, ¼, ¼) and at the film's own fixed lattice. r²SCAN found the structures, with the middle of a smooth cutoff at 330 eV in the searches and then at 540 eV. HSE06, DD-PBE0 and HISS are single points at those structures, at 510 eV. DD-PBE0 has 1/ε∞ = 0.244 of exact exchange, by the film's calculated ε∞, and HISS is a double range-separated hybrid. An even number of electrons was relaxed without spin, and then tested for a lower magnetic state in r²SCAN, but in the hybrids only at saddles with a narrow gap. \"HSE06, relaxed\" is no single point, but has each structure converged again in HSE06. At each charge DFT relaxed starting structures about the site, and for a full shell that stayed there a learned potential proposed more. The lowest form at the site was taken, which needn't be the lowest in the cell. Where hops were searched, it then settled, step by step, into any lower minimum that it reaches with its electrons kept, either over less than 0.2 eV or, if that minimum is no hop away, by a way no higher than its lowest hop. Values are for the settled form unless they say otherwise. Only forms with the H on metal were searched, and a hydroxyl beside trapped electrons may lie lower. Further electrons count as the defect's if a metal within 4.2 Å of the H has a good share of them, so their trap may be a new bond beside it. Some starts at −1 moved metals or an O by 1 to 3 Å to make room for one, and how fast such a form arises is unknown. The learned potential followed up only the first round of those starts, and only where that gave a new or lower form. A hop moves an O or H by over 1.5 Å to another site, or changes what an H is bonded to. It keeps any trapped electrons at every minimum and saddle on its way, and in r²SCAN has a barrier back of at least 0.15 eV. Its barrier is r²SCAN's highest saddle over the start, with no zero-point energy or correction for images. Where it has several, those within 0.1 eV of that one were tested too, and some lower ones, as where its prefactor is large. Its rate adds the waiting time over any of them that lengthens the wait by a quarter or more in some method. An untested one may still be the slowest. A rate is along that one way, and counts no time in any minimum but the start. A hop's end may fall further. A single hop may be undone, so these aren't the activation energies of diffusion. Climbing-image nudged elastic bands (NEBs) ran towards the likeliest neighbouring minima. A saddle was sought at each hump, and any that converged was relaxed down both sides, until saddles, or NEBs with no hump, joined the two ends, or a few rounds had run. The lowest hops found are given, with each sort of end in turn. Rates are from harmonic transition-state theory with quantum modes and no thermal expansion, times Skodje and Truhlar's tunnelling factor for a parabolic barrier. A prefactor is one saddle's rate divided by exp(−barrier/kT), so it includes the zero-point energy, which the barrier leaves out. Every method's rate has r²SCAN's prefactor, in which any other mode within 15 cm⁻¹ of zero counts as 15. The modes are the whole cell's, at the lower cutoff. Structures and charges are r²SCAN's. In, Ga and Zn count as bonded to O within 2.65, 2.35 and 2.5 Å, and to H within 2.45, 2.2 and 2.25. A bond to O is broken or made if it passes that by 0.15 Å on both sides. Coordinates are in Å from the O, the vacant site, the H or the middle of two H.", "film's_making": "The film is modelled by 7 cubic, periodic and stoichiometric cells of 174 atoms, with no surface and no hydrogen of their own. A learned potential cooled each from a melt, at 30 K/ps from 1,900 to 700 K, at no pressure. Most compositions were cooled more slowly, but those like this one then tend to crystallise. 1 more of this film's cells was dropped for beginning to crystallise. r²SCAN relaxed the cells to zero pressure, though a cube keeps a shear stress of about 1 GPa, and aged them: it put a vacancy (neutral, and +2) or a proton at each O, or a hydride beside each metal atom, relaxed, undid that and relaxed again, and kept any form that was over 0.04 eV lower with no O–O or metal–metal bond. A wider search can still find lower ones. A sputtered or ALD film isn't made so, and its structure may differ.", "known_errors": "At 34 sites r²SCAN's search was repeated with twice the effort and another seed. Of their 50 lowest barriers, 37 stayed within 0.05 eV. The rest moved by a median of 24%, and three several-fold, mostly as the defect began in another form. At the full cutoff and with opposite finite differences, 12 hops' r²SCAN prefactors moved by 0.08 of a decade (root mean square; 20%), but the harmonic approximation itself wasn't tested. Converged again in cells eight times as large, in r²SCAN at the lower cutoff, 61 barriers moved by 0.10 eV (root mean square; 12% of their mean), and most where the defect rearranges the film widely. Nine more had saddles whose filled level lay over r²SCAN's conduction edge or within 0.3 eV of it, and at least four of those ionised. Even with their electrons kept at the defect, the nine fell by 25% on average (17% in HSE06 at those structures), and two by over 75%. At the same structures, 31 r²SCAN barriers differed in VASP by 0.05 eV (root mean square; 6%). Against the RPA at the same structures, 36 barriers of defects with H were on average 12% lower in r²SCAN, and 7 to 8% in HSE06 and DD-PBE0, while HISS's scattered by 12%. For 24 of bare vacancies, the root mean square difference was 5% in HSE06 and DD-PBE0, 10% in r²SCAN and 14% in HISS.", "lab_check": "We found no measured barrier or rate that is known to be this defect's, so these values are unchecked. Models of films' anneals and transistors' drift that were built on like calculations have missed their tests against measurements.", "cell": {"atoms": "In60 Zn12 O102", "side_Å": 13.24, "film's_density_g/cm³": 6.63}, "site": "cell 3, site 139 (In3Zn), an O that was chosen at random, apart from its cell's others", "charges": [{"charge": "+1", "start": {"vacant_O_site_in_the_perfect_film": {"its_metals_(and_how_many_O_each_has)": "Zn at 2.07 Å (4 O), In at 2.16 Å (5 O), In at 2.19 Å (6 O), In at 2.33 Å (6 O)", "Bader_charge_e": -1.31, "electron's_potential_energy_over_the_mean_at_O_eV": -0.2}, "hydrogen_is": "H on metal", "hydrogen": [{"nearest_O_Å": 2.727, "its_metals": "In at 1.89 Å (4 O), In at 2.12 Å (5 O)", "Bader_charge_e": -0.47}]}, "search": "36 relaxations at neighbouring places, 23 NEBs and 26 saddles", "ionising": "It can give electrons to the conduction band, as it becomes a hydroxyl. In r²SCAN the lowest such way found has its top 1.09 eV over the start. That is only an upper bound, and has no rate, since the band lies well over its true edge at this k-point.", "hops": [{"hop": "from H on metal to a hydroxyl", "saddles_on_the_way": 1, "H_moves_Å": [2.33], "film's_change": {"furthest_move": "Zn by 0.79 Å", "move_over_0.5_Å": "2 Zn and 1 O", "bonds_broken": "2 Zn–O", "bonds_made": "2 Zn–O"}, "saddle": {"its_unstable_mode_moves_most": "H", "hydrogen": [{"nearest_O_Å": 1.564, "its_metals": "In at 1.89 Å (4 O)", "Bader_charge_e": -0.06}], "atoms_within_3.5_Å_of_the_moving_H_xyz": "H 0.00 0.00 0.00; O -1.34 0.34 0.72; In 1.47 -1.14 0.34; Zn -1.46 2.15 -0.09; Zn -1.17 -1.72 1.60; In -0.17 -1.52 -2.24; O -1.86 -0.29 -2.15; O 0.33 -2.82 -0.71; O 0.67 -1.89 2.14; O 0.36 2.92 0.09; Zn -1.39 1.09 2.63; In -3.20 -0.37 -0.43; O 3.14 -0.17 1.24; O -2.41 -2.49 0.36", "imaginary_wavenumber_cm⁻¹": 1070}, "end": {"hydrogen_is": "a hydroxyl", "hydrogen": [{"nearest_O_Å": 0.972, "next_O_Å": 2.63, "between_those_O_Å": 2.92, "nearest_O's_metals": "Zn at 2.02 Å (4 O), Zn at 2.10 Å (5 O), In at 2.32 Å (6 O)", "Bader_charge_e": 0.53}], "trapped_electrons": {"of_the_highest_filled_level": "In with 4 O has 14% (and gains 0.51 e), In with 5 O has 6% (and gains 0.23 e)", "closest_of_those_metals": "In–In at 3.04 Å, against 3.14 in the perfect film"}}, "end_over_the_start_eV": {"r²SCAN": -0.55, "HSE06": -0.41, "DD-PBE0": -0.37, "HISS": -0.02, "HSE06, relaxed": -0.45}, "barrier_eV": {"r²SCAN": 0.92, "HSE06": 1.01, "DD-PBE0": 1.01, "HISS": 1.24, "HSE06, relaxed": 1.0}, "barrier's_range_across_methods": {"eV": 0.32, "percent_of_their_mean": 31}, "zero-point_change_eV": -0.07, "rates": {"100 °C": {"prefactor_THz": 230.0, "log10_of_the_rate_per_second": {"r²SCAN": 2.0, "HSE06": 0.8, "DD-PBE0": 0.7, "HISS": -2.4, "HSE06, relaxed": 0.8}, "range_in_decades": 4.4, "H's_rate_over_D's": 2.6}, "250 °C": {"prefactor_THz": 110.0, "log10_of_the_rate_per_second": {"r²SCAN": 5.2, "HSE06": 4.3, "DD-PBE0": 4.3, "HISS": 2.1, "HSE06, relaxed": 4.4}, "range_in_decades": 3.1, "H's_rate_over_D's": 1.8}, "400 °C": {"prefactor_THz": 80.0, "log10_of_the_rate_per_second": {"r²SCAN": 7.0, "HSE06": 6.4, "DD-PBE0": 6.3, "HISS": 4.6, "HSE06, relaxed": 6.4}, "range_in_decades": 2.4, "H's_rate_over_D's": 1.6}}, "notes": ["At the end, in r²SCAN and HSE06, the highest filled level lies over the conduction edge or within 0.3 eV of it, so in a larger cell the band may take its electrons."]}, {"hop": "from H on metal to a hydroxyl", "saddles_on_the_way": 1, "H_moves_Å": [2.45], "film's_change": {"furthest_move": "Zn by 0.31 Å"}, "saddle": {"its_unstable_mode_moves_most": "H", "hydrogen": [{"nearest_O_Å": 1.52, "its_metals": "In at 2.06 Å (4 O)", "Bader_charge_e": 0.0}], "atoms_within_3.5_Å_of_the_moving_H_xyz": "H 0.00 0.00 0.00; O -0.44 1.45 0.11; In 0.47 -1.96 0.44; Zn -2.42 0.80 -0.11; O -2.50 -0.84 0.89; In 2.72 0.49 0.40; O 2.33 -1.31 1.34; In -0.61 2.48 -1.82; O 2.72 -0.24 -1.65; In 0.64 2.88 1.41; O 2.38 2.54 0.05", "imaginary_wavenumber_cm⁻¹": 1266}, "end": {"hydrogen_is": "a hydroxyl", "hydrogen": [{"nearest_O_Å": 0.975, "next_O_Å": 2.75, "between_those_O_Å": 3.12, "nearest_O's_metals": "Zn at 2.19 Å (4 O), In at 2.27 Å (5 O), In at 2.29 Å (6 O)", "Bader_charge_e": 0.54}], "trapped_electrons": {"of_the_highest_filled_level": "In with 4 O has 17% (and gains 0.56 e), In with 5 O has 6% (and gains 0.21 e)", "closest_of_those_metals": "In–In at 3.03 Å, against 3.14 in the perfect film"}}, "end_over_the_start_eV": {"r²SCAN": -0.07, "HSE06": -0.04, "DD-PBE0": 0.0, "HISS": 0.29, "HSE06, relaxed": -0.08}, "barrier_eV": {"r²SCAN": 1.11, "HSE06": 1.17, "DD-PBE0": 1.18, "HISS": 1.43, "HSE06, relaxed": 1.17}, "barrier's_range_across_methods": {"eV": 0.32, "percent_of_their_mean": 26}, "zero-point_change_eV": -0.08, "rates": {"100 °C": {"prefactor_THz": 670.0, "log10_of_the_rate_per_second": {"r²SCAN": -0.2, "HSE06": -1.0, "DD-PBE0": -1.1, "HISS": -4.5, "HSE06, relaxed": -0.9}, "range_in_decades": 4.3, "H's_rate_over_D's": 3.8}, "250 °C": {"prefactor_THz": 220.0, "log10_of_the_rate_per_second": {"r²SCAN": 3.6, "HSE06": 3.0, "DD-PBE0": 3.0, "HISS": 0.5, "HSE06, relaxed": 3.1}, "range_in_decades": 3.1, "H's_rate_over_D's": 2.2}, "400 °C": {"prefactor_THz": 150.0, "log10_of_the_rate_per_second": {"r²SCAN": 5.8, "HSE06": 5.4, "DD-PBE0": 5.3, "HISS": 3.4, "HSE06, relaxed": 5.4}, "range_in_decades": 2.4, "H's_rate_over_D's": 1.8}}, "notes": ["At the end, in r²SCAN, the highest filled level lies over the conduction edge or within 0.3 eV of it, so in a larger cell the band may take its electrons."]}, {"hop": "from H on metal to a hydroxyl", "saddles_on_the_way": 1, "H_moves_Å": [2.27], "film's_change": {"furthest_move": "Zn by 0.48 Å", "bonds_broken": "1 In–O", "bonds_made": "1 In–O"}, "saddle": {"its_unstable_mode_moves_most": "H", "hydrogen": [{"nearest_O_Å": 1.493, "its_metals": "In at 2.09 Å (5 O), In at 2.15 Å (4 O)", "Bader_charge_e": -0.01}], "atoms_within_3.5_Å_of_the_moving_H_xyz": "H 0.00 0.00 0.00; O -1.27 -0.04 -0.79; In 0.09 -1.55 -1.40; In 1.53 -0.98 1.16; O -1.36 0.43 1.93; Zn -1.27 2.09 0.91; O 0.59 -2.82 0.18; O 0.52 -0.13 -2.92; In -2.98 -0.32 0.63; In -1.11 1.33 -2.60; O 0.52 2.94 1.14; Zn -1.01 -1.55 2.61; O -1.42 2.73 -0.99; O 0.96 2.34 -2.34", "imaginary_wavenumber_cm⁻¹": 1420}, "end": {"hydrogen_is": "a hydroxyl", "hydrogen": [{"nearest_O_Å": 0.977, "next_O_Å": 2.01, "between_those_O_Å": 2.71, "nearest_O's_metals": "In at 2.18 Å (5 O), In at 2.30 Å (6 O), In at 2.34 Å (7 O)", "Bader_charge_e": 0.58}], "trapped_electrons": {"of_the_highest_filled_level": "In with 4 O has 18% (and gains 0.55 e), In with 5 O has 7% (and gains 0.26 e)", "closest_of_those_metals": "In–In at 2.96 Å, against 3.14 in the perfect film"}}, "end_over_the_start_eV": {"r²SCAN": 0.14, "HSE06": 0.18, "DD-PBE0": 0.21, "HISS": 0.49, "HSE06, relaxed": 0.16}, "barrier_eV": {"r²SCAN": 1.61, "HSE06": 1.65, "DD-PBE0": 1.66, "HISS": 1.9, "HSE06, relaxed": 1.65}, "barrier's_range_across_methods": {"eV": 0.29, "percent_of_their_mean": 17}, "zero-point_change_eV": -0.06, "rates": {"100 °C": {"prefactor_THz": 380.0, "log10_of_the_rate_per_second": {"r²SCAN": -7.2, "HSE06": -7.7, "DD-PBE0": -7.8, "HISS": -11.1, "HSE06, relaxed": -7.7}, "range_in_decades": 3.9, "H's_rate_over_D's": 5.2}, "250 °C": {"prefactor_THz": 91.0, "log10_of_the_rate_per_second": {"r²SCAN": -1.6, "HSE06": -1.9, "DD-PBE0": -2.0, "HISS": -4.4, "HSE06, relaxed": -1.9}, "range_in_decades": 2.8, "H's_rate_over_D's": 2.2}, "400 °C": {"prefactor_THz": 60.0, "log10_of_the_rate_per_second": {"r²SCAN": 1.7, "HSE06": 1.4, "DD-PBE0": 1.4, "HISS": -0.5, "HSE06, relaxed": 1.4}, "range_in_decades": 2.2, "H's_rate_over_D's": 1.8}}, "notes": ["At the end, in r²SCAN, the highest filled level lies over the conduction edge or within 0.3 eV of it, so in a larger cell the band may take its electrons."]}]}], "note_on_the_runs": "A run of rough relaxations has up to four, with the time of all and the steps of the longest.", "run_times": ["rough r²SCAN relaxations of a search, in our DFT code, 9 runs (174 atoms): 608 to 3,095 s each on 4 vCPUs (AMD EPYC, Intel Xeon).", "rough r²SCAN bands, with their saddles and descents, in our DFT code, 18 runs (174 atoms): 203 to 3,424 s each on 8 vCPUs (AMD EPYC, Intel Xeon).", "rough r²SCAN bands, with their saddles and descents, in our DFT code, 5 runs (174 atoms): 267 to 1,566 s each on 4 vCPUs (AMD EPYC, Intel Xeon).", "r²SCAN saddle search and single point, in our DFT code, 4 runs (174 atoms): 217 to 637 s each on 8 vCPUs (AMD EPYC, Intel Xeon).", "single points in HSE06, DD-PBE0, HISS, with the search for lower states, in our DFT code, 6 runs (174 atoms): 44 to 116 s each on one H100.", "HSE06 saddle search and single point, in our DFT code, 3 runs (174 atoms): 37 to 45 s each on one H100.", "r²SCAN relaxation and single point, in our DFT code, 3 runs (174 atoms): 338 to 669 s each on 8 vCPUs (AMD EPYC).", "HSE06 relaxation and single point, in our DFT code, 3 runs (174 atoms): 26 to 28 s each on one H100.", "the whole cell's rough r²SCAN force constants, by finite differences, in our DFT code, 4 runs (174 atoms): 221 to 229 s each on one H100."]}